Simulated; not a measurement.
{"property": "nucleation of a metal on a surface: a small cluster, flat against heaped", "metal": "Rh", "atoms": 6, "substrate": "graphene", "series": ["Rh clusters on graphene, by the number of atoms", "Clusters of 6 atoms on graphene, by the metal", "Clusters of 6 Rh atoms, by the substrate"], "slab": "It's one free-standing layer. Its cell has 50 atoms.", "method": "Plane-wave PAW DFT in our DFT code, with a dipole correction, a 4×4 k-mesh and 0.05 eV of Gaussian smearing, from which the energies are extrapolated to none. r²SCAN+rVV10 (cutoff 450 eV) chose the structures. PBEsol (420 eV) and rev-vdW-DF2 (420 eV) relaxed those again wherever they give a value, with no wider search. Each of these has its own lattice constant. In our DFT code each final energy had a search for lower electronic states with collinear spins, which doesn't try every magnetic order. There is no spin–orbit, zero-point or thermal term, and no vibrations were calculated. The free atom is in each method's lowest state, which needn't be the real atom's.", "search": "The learned potentials PET-MAD-S v1.6.0 and PET-OMat-S v1.0.0 (with D3) and a third one relaxed 490 random, grown and altered starts, and any that split or came within 4.3 Å of its periodic image was dropped. r²SCAN+rVV10 at 450 eV on a 2×2 k-mesh shifted off Γ began to relax 22 of their low structures, and went on with 7, of which 3 had the full settings. A potential also chose some of the relaxations' steps, but every structure here ends on DFT's own forces (at most 0.06 eV/Å, or 0.08 in the other relaxed methods).", "definitions": "A cluster is heaped if an atom sits on top of others, or stands over 1.2 Å above one and clearly further from the slab, so an upright one counts. Any other is called flat, and can be tilted, puckered or even three-dimensional. Either may be a saddle. One under which a bond of the slab has parted counts apart, as reacted. Reactions, alloying and defects weren't searched for. But for their difference, the energies are of the lower of flat and heaped, and a positive binding is a gain.", "known_errors": "This method missed our own marks against measurements. In r²SCAN+rVV10, dimers' binding on metals had a median error of 47% (0.09 eV; always guessing the measured median gives 34%), too strong in 6 of 14, with the right sign in 10 of 11 changes over 0.1 eV. Lone atoms' binding, nearly all on metals, had a median error of 26% (0.53 eV; always guessing the measured median gives 15%), too strong in 21 of 26, with the right sign in 48 of 62 changes over 0.1 eV. Whether the flat cluster of six is the lower gave the observed wetting in 50 of 59 pairs, and wrongly said 'wets' in 9 and 'does not wet' in 0, while guessing that metals alone are wetted gets 50. No nitride, silica or passivated face was among these. A search of twice the effort from another seed, on 25 random pairs of this sort, ended over 0.1 eV lower for 8 of 129 structures and as much higher for 1 (by at most 1.2 eV, or 11% of that one's binding against free atoms). It found 6 forms that the first hadn't, and missed 3. With a denser mesh (and a metal one layer thicker) or a wider sheet, the binding per atom of 12 clusters of four against free atoms moved by at most 0.09 eV (2%). Heaped less flat moved by at most 0.11 eV (10% of its mean size), but for one case whose new search missed the lowest heap, by 2.0 eV.", "energies_eV": {"heaped less flat, for the whole cluster (positive if flat is lower)": {"r²SCAN+rVV10": -1.68, "PBEsol": -0.61, "rev-vdW-DF2": -0.9}, "binding per atom, against lone adatoms": {"r²SCAN+rVV10": 1.86, "PBEsol": 1.68, "rev-vdW-DF2": 1.71}, "binding of the last atom, against a lone adatom": {"r²SCAN+rVV10": 2.79, "PBEsol": 2.37, "rev-vdW-DF2": 2.38}, "energy per atom over the bulk metal": {"r²SCAN+rVV10": 2.53, "PBEsol": 2.65, "rev-vdW-DF2": 2.51}, "binding per atom, against free atoms": {"r²SCAN+rVV10": 3.26, "PBEsol": 4.02, "rev-vdW-DF2": 3.6}, "binding against two clusters, of 4 and 2 atoms": {"r²SCAN+rVV10": 3.68, "PBEsol": 3.51, "rev-vdW-DF2": 3.44}, "binding against two clusters, of 3 and 3 atoms": {"r²SCAN+rVV10": 4.45, "PBEsol": 4.07, "rev-vdW-DF2": 4.07}}, "agreement_on_the_sign": {"heaped less flat, for the whole cluster (positive if flat is lower)": "all 3 methods agree", "binding per atom, against lone adatoms": "all 3 methods agree"}, "structures_in_r²SCAN+rVV10": {"surface_cell_ang": [[12.27, 0.0], [6.14, 10.63]], "flat": {"shape": "planar", "raised_atoms": 0, "distances_between_neighbours_ang": [2.52, 2.52, 2.53, 2.53, 2.61, 2.61, 2.62, 2.62, 2.66], "each_atom's_nearest_in_the_slab_ang": ["C 2.06, C 2.19", "C 2.05, C 2.21", "C 2.05, C 2.21", "C 2.08, C 2.14", "C 2.06, C 2.19", "C 2.08, C 2.14"], "heights_over_the_clean_slab's_highest_atom_but_H_ang": [2.23, 2.26, 2.26, 2.18, 2.23, 2.18], "largest_move_of_a_slab_atom_but_H_ang": 0.36, "bader_charge_e": 0.71, "atoms'_Hirshfeld_moments_muB": [0.2, -0.1, 0.1, 0.2, -0.2, -0.2], "moment_of_the_cell_muB": 0.0, "work_function_eV": 3.76, "binding_within_the_cluster_lifted_off_and_frozen_eV": 14.01, "binding_of_that_frozen_cluster_to_the_slab_eV": 3.86, "distance_to_its_periodic_image_ang": 6.3, "atoms_from_its_middle_ang": ["Rh 1.93 -1.05 0.01", "Rh 0.68 1.14 0.04", "Rh -0.68 -1.14 0.04", "Rh 0.62 -3.31 -0.04", "Rh -1.93 1.05 0.01", "Rh -0.62 3.31 -0.04"], "nearest_slab_atoms_ang": ["C -0.02 -0.73 -1.86", "C 0.02 0.73 -1.86", "C -1.26 1.41 -1.90", "C 1.26 -1.41 -1.90", "C 1.24 -2.86 -1.98", "C -1.24 2.86 -1.98", "C -0.02 -3.56 -2.07", "C 0.02 3.56 -2.07", "C -2.49 0.69 -2.08", "C 2.49 -0.69 -2.08", "C -1.26 -1.44 -2.07", "C 1.26 1.44 -2.07", "C -0.01 -4.98 -2.23", "C 0.01 4.98 -2.23", "C 2.48 -3.56 -2.18", "C -2.48 3.56 -2.18", "C -1.26 -2.85 -2.20", "C 1.26 2.85 -2.20", "C -2.49 -0.72 -2.19", "C 2.49 0.72 -2.19", "C -3.71 1.42 -2.23", "C 3.71 -1.42 -2.23", "C 1.22 -5.68 -2.26", "C -1.22 5.68 -2.26", "C 2.46 -4.96 -2.24", "C -2.46 4.96 -2.24", "C -3.69 2.84 -2.25", "C 3.69 -2.84 -2.25"]}, "heaped": {"shape": "three-dimensional", "raised_atoms": 3, "distances_between_neighbours_ang": [2.45, 2.52, 2.52, 2.55, 2.55, 2.56, 2.56, 2.57, 2.58, 2.58, 2.59, 2.59], "each_atom's_nearest_in_the_slab_ang": ["C 2.28, C 2.29", "C 2.25, C 2.25", "C 4.30", "C 4.28", "C 2.27, C 2.29", "C 4.30"], "heights_over_the_clean_slab's_highest_atom_but_H_ang": [2.21, 2.17, 4.3, 4.26, 2.2, 4.3], "largest_move_of_a_slab_atom_but_H_ang": 0.06, "bader_charge_e": 0.5, "atoms'_Hirshfeld_moments_muB": [1.2, 1.1, 1.5, 1.3, 1.2, 1.4], "moment_of_the_cell_muB": 8.0, "work_function_eV": 3.72, "binding_within_the_cluster_lifted_off_and_frozen_eV": 16.96, "binding_of_that_frozen_cluster_to_the_slab_eV": 2.59, "distance_to_its_periodic_image_ang": 9.4, "atoms_from_its_middle_ang": ["Rh -0.70 1.29 -1.03", "Rh 1.54 0.00 -1.07", "Rh 0.70 -1.23 1.06", "Rh -1.53 0.00 1.02", "Rh -0.70 -1.28 -1.04", "Rh 0.70 1.22 1.06"], "nearest_slab_atoms_ang": ["C 1.27 -0.70 -3.19", "C 1.27 0.72 -3.19", "C 0.02 -1.42 -3.18", "C 0.02 1.44 -3.18", "C -1.21 -0.71 -3.19", "C -1.21 0.73 -3.19", "C 2.50 -1.42 -3.21", "C 2.50 1.43 -3.22", "C 0.03 -2.84 -3.21", "C 0.03 2.86 -3.21", "C -2.44 -1.42 -3.22", "C -2.44 1.43 -3.22", "C 3.73 -0.70 -3.25", "C 3.73 0.72 -3.25", "C -1.20 -3.55 -3.25", "C -2.43 -2.84 -3.25", "C -1.20 3.56 -3.25", "C -2.43 2.85 -3.25"]}}, "lone_adatom": {"binding_against_the_free_atom_eV": {"r²SCAN+rVV10": 1.4, "PBEsol": 2.34, "rev-vdW-DF2": 1.89}, "in_r²SCAN+rVV10": {"each_atom's_nearest_in_the_slab_ang": ["C 2.28, C 2.29, C 2.29, C 2.29, C 2.31, C 2.31"], "heights_over_the_clean_slab's_highest_atom_but_H_ang": [1.8], "largest_move_of_a_slab_atom_but_H_ang": 0.02, "bader_charge_e": 0.33, "atoms'_Hirshfeld_moments_muB": [0.9], "moment_of_the_cell_muB": 1.0, "work_function_eV": 3.8}}, "free_atom's_unpaired_electrons": {"r²SCAN+rVV10": 3.0, "PBEsol": 3.0, "rev-vdW-DF2": 3.0, "r²SCAN+rVV10 in VASP": 3.0}, "bulk_metal_cohesive_energy_eV": {"r²SCAN+rVV10": 5.79, "PBEsol": 6.68, "rev-vdW-DF2": 6.11}, "clean_slab_in_r²SCAN+rVV10": {"work_function_eV": 4.27}, "other_runs": "Those of the lone adatom, the clean slab and the other references are in this pair's record of two atoms, and each smaller cluster's in its own.", "run_times": ["relaxations with a learned potential, and not DFT, 5 runs (56 atoms): 1 to 21 s each on one shared H100.", "search for a cluster's structures on the learned potential PET-MAD-S v1.6.0 (56 atoms): 379 s on 8 vCPUs (AMD EPYC).", "search for a cluster's structures on the learned potential PET-OMat-S v1.0.0 (56 atoms): 354 s on 8 vCPUs (AMD EPYC).", "r²SCAN+rVV10 points of a first look at a cluster, in our DFT code, 11 runs (56 atoms): 86 to 1,135 s each on 8 vCPUs (AMD EPYC, Intel Xeon).", "r²SCAN+rVV10 points of a first look at a cluster (first steps chosen on PET-OMat-S v1.0.0, corrected to them), in our DFT code, 6 runs (56 atoms): 228 to 447 s each on 8 vCPUs (Intel Xeon).", "r²SCAN+rVV10 points of a first look at a cluster (first steps chosen on PET-MAD-S v1.6.0, corrected to them), in our DFT code, 5 runs (56 atoms): 205 to 486 s each on 8 vCPUs (AMD EPYC, Intel Xeon).", "r²SCAN+rVV10 points that relax a cluster, in our DFT code, 2 runs (56 atoms): 116 s each on 8 vCPUs (AMD EPYC).", "r²SCAN+rVV10 points that relax a cluster (first steps chosen on PET-OMat-S v1.0.0, corrected to them), in our DFT code, 2 runs (56 atoms): 201 to 374 s each on 8 vCPUs (AMD EPYC, Intel Xeon).", "r²SCAN+rVV10 points that relax a cluster (first steps chosen on PET-MAD-S v1.6.0, corrected to them), in our DFT code, 3 runs (56 atoms): 80 to 188 s each on 8 vCPUs (AMD EPYC, Intel Xeon).", "r²SCAN+rVV10 points that relax a cluster, with the search for lower states, in our DFT code (56 atoms): 690 s on 16 vCPUs (AMD EPYC).", "r²SCAN+rVV10 points that relax a cluster, with the search for lower states (first steps chosen on PET-OMat-S v1.0.0, corrected to them), in our DFT code, 2 runs (56 atoms): 632 to 664 s each on 16 vCPUs (AMD EPYC).", "PBEsol points that relax a cluster, with the search for lower states, in our DFT code (56 atoms): 300 s on 16 vCPUs (Intel Xeon).", "rev-vdW-DF2 points that relax a cluster, with the search for lower states, in our DFT code (56 atoms): 295 s on 16 vCPUs (Intel Xeon).", "r²SCAN+rVV10 single points of a cluster lifted off its slab, with the search for lower states, in our DFT code, 2 runs (6 atoms): 247 to 377 s each on 8 vCPUs (AMD EPYC).", "PBEsol points that relax a cluster, with the search for lower states (first steps chosen on PET-OMat-S v1.0.0, corrected to them), in our DFT code (56 atoms): 200 s on 16 vCPUs (Intel Xeon).", "rev-vdW-DF2 points that relax a cluster, with the search for lower states (first steps chosen on PET-OMat-S v1.0.0, corrected to them), in our DFT code (56 atoms): 240 s on 16 vCPUs (AMD EPYC)."]}